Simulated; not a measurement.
{"formula": "Y4PdAl", "space_group": "F-43m", "property": "magnetic ground state among collinear orders", "method": {"name": "r²SCAN", "program": "dft", "known_error": "On metals with no moment on V to Ni or in an f shell in our tests, it told rightly whether a magnet has a net moment or is an antiferromagnet in 4 of 7, gave moments to 7 of 18 that have no magnetic order, and made weak magnets' moments several times too large. Its competing phases and elements may have used any of our builds. Put on one zero, their energies agreed within 0.13 meV per atom in nine of ten, but about one magnetic run in fifty ended in another state."}, "values": {"magnetic_order": "none", "kind_of_order_is_decided_in_this_method": true, "net_moment_μB_per_formula_unit": 0.0}, "structure": {"cell": {"a": 13.625}, "sites": [["Y", "16e", 0.1054, 0.1054, 0.1054], ["Y", "24f", 0.3149, 0, 0], ["Y", "24g", 0.5576, 0.25, 0.25], ["Pd", "16e", 0.8946, 0.8946, 0.8946], ["Al", "16e", 0.3282, 0.3282, 0.3282]], "relaxed_in": "r²SCAN", "starting_structure": "a guess, made by putting other elements into another crystal's structure, and relaxing or resizing it with learned potentials"}, "ground_state": {"method": "r²SCAN", "program": "dft", "energy_above_hull_meV_per_atom": 0}, "notes_on_the_results": {"notes": ["Weak moments appear on a coarse mesh of k-points, but not on the finest."]}}